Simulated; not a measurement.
{"material": "MoCo2B4", "structure_type": "space group Immm", "space_group": "Immm (71)", "method": "Plane-wave PAW DFT, on a perfect, fully ordered crystal. r²SCAN, PBEsol and RPBE each relaxed it at 0 K within its space group, and searched its primitive cell for a lower electronic or magnetic state. Each keeps its own lattice. The main method is r²SCAN, whose lattice and moments any further method takes, with no such search. Spin–orbit coupling is left out unless it's named. The values are thermal means at 295 K over the interpolated bands' Fermi surface, of both spins. ρλ is the resistivity times the mean free path if every state has the same path, and at equal specularity and reflection a lower one usually means that walls and grain boundaries cost less. Its mean is that of the mean conductivity. The ballistic conductance is per area of the named plane. Sheets are counted in the double-zone scheme where the space group sticks bands together. A separate HSE06 run did search for a lower state, and the doubts give its result. These values have no lab check of their own.", "conventional_cell_by_method": {"r²SCAN": {"a_A": 3.0121, "b_A": 3.0446, "c_A": 12.3658}, "PBEsol": {"a_A": 3.0055, "b_A": 3.0304, "c_A": 12.3468}, "RPBE": {"a_A": 3.0401, "b_A": 3.0822, "c_A": 12.5071}}, "primitive_cell_in_r²SCAN": {"vectors_A": [[-1.506, 1.5223, 6.1829], [1.506, -1.5223, 6.1829], [1.506, 1.5223, -6.1829]], "fractional_sites": [["Mo", 0.0, 0.0, 0.0], ["Co", 0.1856, 0.6856, 0.5], ["Co", 0.8144, 0.3144, 0.5], ["B", 0.425, 0.425, 0.0], ["B", 0.575, 0.575, 0.0], ["B", 0.3477, 0.8477, 0.5], ["B", 0.6523, 0.1523, 0.5]]}, "doubts": ["Some of these results are doubtful; see the notes after them."], "by_method": {"r²SCAN": {"rho_lambda_1e-16_ohm_m2": {"along a": 14.0, "along b": 11.3, "along c": 22.1, "mean": 14.6}, "ballistic_conductance_1e15_S_m2": {"(001)": 0.393, "(100)": 0.512, "(010)": 0.598, "(110)": 0.576, "(101)": 0.509, "(011)": 0.588, "(111)": 0.572, "mean over all planes": 0.513}, "area_of_both_spins_per_A2": 20.9, "mean_speed_1e5_m_s": 4.66, "states_per_eV_and_atom": 0.254}, "PBEsol": {"rho_lambda_1e-16_ohm_m2": {"along a": 13.6, "along b": 11.5, "along c": 21.8, "mean": 14.5}, "ballistic_conductance_1e15_S_m2": {"(001)": 0.396, "(100)": 0.524, "(010)": 0.594, "(110)": 0.577, "(101)": 0.52, "(011)": 0.584, "(111)": 0.572, "mean over all planes": 0.516}, "area_of_both_spins_per_A2": 21.0, "mean_speed_1e5_m_s": 4.52, "states_per_eV_and_atom": 0.26}, "RPBE": {"rho_lambda_1e-16_ohm_m2": {"along a": 14.2, "along b": 11.8, "along c": 21.9, "mean": 14.9}, "ballistic_conductance_1e15_S_m2": {"(001)": 0.391, "(100)": 0.506, "(010)": 0.58, "(110)": 0.56, "(101)": 0.503, "(011)": 0.57, "(111)": 0.556, "mean over all planes": 0.503}, "area_of_both_spins_per_A2": 20.5, "mean_speed_1e5_m_s": 4.27, "states_per_eV_and_atom": 0.281}, "r²SCAN with spin–orbit coupling": {"rho_lambda_1e-16_ohm_m2": {"along a": 14.0, "along b": 11.3, "along c": 22.4, "mean": 14.7}, "ballistic_conductance_1e15_S_m2": {"(001)": 0.39, "(100)": 0.511, "(010)": 0.597, "(110)": 0.575, "(101)": 0.508, "(011)": 0.587, "(111)": 0.57, "mean over all planes": 0.511}, "area_of_both_spins_per_A2": 20.8, "mean_speed_1e5_m_s": 4.63, "states_per_eV_and_atom": 0.254}, "LAK": {"rho_lambda_1e-16_ohm_m2": {"along a": 14.2, "along b": 11.2, "along c": 22.5, "mean": 14.7}, "ballistic_conductance_1e15_S_m2": {"(001)": 0.39, "(100)": 0.505, "(010)": 0.602, "(110)": 0.578, "(101)": 0.502, "(011)": 0.591, "(111)": 0.573, "mean over all planes": 0.511}, "area_of_both_spins_per_A2": 20.8, "mean_speed_1e5_m_s": 4.63, "states_per_eV_and_atom": 0.256}, "TASK": {"rho_lambda_1e-16_ohm_m2": {"along a": 13.8, "along b": 11.5, "along c": 21.7, "mean": 14.6}, "ballistic_conductance_1e15_S_m2": {"(001)": 0.396, "(100)": 0.517, "(010)": 0.592, "(110)": 0.576, "(101)": 0.514, "(011)": 0.582, "(111)": 0.571, "mean over all planes": 0.513}, "area_of_both_spins_per_A2": 20.9, "mean_speed_1e5_m_s": 4.87, "states_per_eV_and_atom": 0.242}, "HSE06": {"rho_lambda_1e-16_ohm_m2": {"along a": 14.0, "along b": 10.9, "along c": 24.3, "mean": 14.7}, "ballistic_conductance_1e15_S_m2": {"(001)": 0.378, "(100)": 0.511, "(010)": 0.614, "(110)": 0.587, "(101)": 0.506, "(011)": 0.602, "(111)": 0.581, "mean over all planes": 0.512}, "area_of_both_spins_per_A2": 20.9, "mean_speed_1e5_m_s": 5.97, "states_per_eV_and_atom": 0.192}}, "mean_rho_lambda": {"range_across_methods_as_percent_of_their_mean": 2.6, "over_copper's_in_the_same_functional": {"r²SCAN": 2.22, "PBEsol": 2.23, "RPBE": 2.16, "r²SCAN with spin–orbit coupling": 2.23, "LAK": 2.23, "TASK": 2.22, "HSE06": 2.23}}, "sheets_in_r²SCAN_at_0_K_with_at_least_1_percent_of_the_area": [{"copies": 1, "form": "open", "percent_of_the_area": 59.0, "mean_speed_1e5_m_s": 4.4}, {"copies": 1, "form": "open", "percent_of_the_area": 37.0, "mean_speed_1e5_m_s": 5.2}, {"copies": 1, "form": "closed, around electrons", "percent_of_the_area": 4.2, "mean_speed_1e5_m_s": 3.37}], "percent_of_the_projected_states_within_0.1_eV_of_the_Fermi_level_in_r²SCAN": {"Mo d": 23, "Co p": 1, "Co d": 59, "B s": 1, "B p": 15}, "notes_on_the_results": {"doubts": ["In HSE06 the program warned of a possible lower state, with a gap or unpaired spins, though true metals can get that warning too. A search of the primitive cell found one 19 meV an atom lower, with moments of up to 1.02 µB. All other HSE06 values here are of the higher state. In HSE06 the lower one's mean ρλ is 16.9e-16 Ω m², or 1.15 times the higher one's. Hybrids tend to overstate metals' magnetism, and no finer mesh was tried, so the real crystal may have no such state."]}, "run_times": ["relaxation of the crystal, with no result as it ran out of memory, 3 runs: 437 to 923 s each on 32 vCPUs (AMD EPYC 9755, Intel Xeon).", "r²SCAN relaxation of the crystal, with a search for lower electronic states, in the DFT code (7 atoms): 117 s on one H100.", "PBEsol relaxation of the crystal, with a search for lower electronic states, in the DFT code (7 atoms): 91 s on one H100.", "RPBE relaxation of the crystal, with a search for lower electronic states, in the DFT code (7 atoms): 82 s on one H100.", "r²SCAN Fermi surface, in the DFT code (7 atoms): 245 s on 16 vCPUs (Intel Xeon).", "PBEsol Fermi surface, in the DFT code (7 atoms): 48 s on 16 vCPUs (Intel Xeon).", "RPBE Fermi surface, in the DFT code (7 atoms): 63 s on 16 vCPUs (AMD EPYC 9755).", "r²SCAN with spin–orbit coupling Fermi surface, in the DFT code (7 atoms): 581 s on 16 vCPUs (Intel Xeon).", "LAK Fermi surface, in the DFT code (7 atoms): 73 s on 16 vCPUs (Intel Xeon 6975P-C).", "TASK Fermi surface, in the DFT code (7 atoms): 53 s on 16 vCPUs (AMD EPYC).", "HSE06 Fermi surface, in the DFT code (7 atoms): 239 s on 16 vCPUs (AMD EPYC 9755).", "HSE06 Fermi surface after a search for lower electronic states, in the DFT code (7 atoms): 1,597 s on 16 vCPUs (Intel Xeon 6975P-C)."]}